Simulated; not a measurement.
{"material": "Pbca PdS₂(001) on Fd-3m Ge(100)", "family": "junctions of semiconductors and insulators", "design": {"substrate": "Ge", "film": "PdS2", "fit": 1}, "method": "One abrupt interface between two stoichiometric slabs in vacuum, at 0 K, with the film strained to the substrate. Indices are on the axes of each space group's standard setting. Each crystal was relaxed beforehand in r²SCAN+rVV10 in VASP. The learned potential PET-MAD ranked its faces and endings, and with D3 chose the arrangement, and but for magnetic metals and some other magnets set the film's thinning and inner displacements and each slab's far face, which DFT holds as they are. r²SCAN+rVV10 in our DFT code (PAW, 480 eV, dipole correction) relaxed up to 6 Å on each side of the interface, and the same atoms of each slab alone, for up to three pairs of endings. The values are those of the pair with the highest work of separation less the cost of its two cuts, which is the potential's less what the bare slabs gain in DFT. Band edges are those of the unstrained bulk crystals in HSE06, plus any spin–orbit shift from r²SCAN in VASP, lined up by the atoms' potentials in each slab's middle, and followed to the interface along any field there.", "check_against_measurements": {"summary": "The valence offsets were compared with published measurements on 103 pairs, whatever face was measured, and the conduction offsets on 40, many of them derived from measured gaps. They were 0.91 and 0.93 eV off (root mean square). Half of the valence offsets were within 0.38 eV, but 19 missed by over 1 eV, and the worst by 3.9 eV. Sorted afterwards, those with a face that is said to be made neutral by a partly filled plane, or with a warning of a field, did no better than predicting no change, and those with a gap of over 6 eV were about 1.2 eV off. The work and the dipole are unchecked. About a fifth of the library was added after this comparison: most of its magnets, ordered alloys and semimetals, every crystal of over 24 atoms, and those with Pr, Nd or a noble gas.", "properties": {"valence offset": {"bar": "missed, with a mean error in a change of 0.92 eV, against a bar of 0.35 and 1.76 for predicting no change", "least_change_taken_as_resolved": "0.95 eV"}, "conduction offset": {"bar": "missed, with a mean error in a change of 0.70 eV, against a bar of 0.35 and 1.42 for predicting no change", "least_change_taken_as_resolved": "0.95 eV"}}}, "known_limit": "Our DFT code often warns that a k-mesh, which is shifted off Γ, lacks the crystal's symmetry. For 107 bulk crystals with that warning, the HSE06 gaps were within 0.1 eV of VASP's. Its effect on the slabs is untested.", "warnings": ["Nothing tests how far the two crystals would react in time, or whether this interface could be grown. Other faces, endings or oxygen contents can give very different values."], "caution": "Some of these results are doubtful; see the notes after them.", "substrate": {"formula": "Ge", "space_group": "Fd-3m", "lattice_lengths_A": [5.658, 5.658, 5.658], "face": "(100)", "cells_in_the_ending": 1, "outer_planes_before_relaxing": "Ge, Ge at 1.4 Å, Ge at 2.8 Å", "hse06_gap_eV": 0.67, "r2scan_rvv10_gap_without_spin_orbit_coupling_eV": 0.44, "spin_orbit_coupling_included": true, "bare_ionisation_energy_eV": 4.52, "bare_electron_affinity_eV": 3.85}, "film": {"formula": "PdS2", "space_group": "Pbca", "lattice_lengths_A": [5.48, 5.559, 7.543], "face": "(001)", "cells_in_the_ending": 1, "outer_planes_before_relaxing": "S₂, Pd₂ at 0.6 Å, S₂ at 1.2 Å", "on_the_relaxed_bare_face": "each element's outermost atom lies at a depth of 0.0 Å for S and 0.6 Å for Pd", "note": "The lattice lengths are the unstrained crystal's, and the bare levels the strained film's.", "hse06_gap_eV": 0.91, "r2scan_rvv10_gap_without_spin_orbit_coupling_eV": 0.12, "spin_orbit_coupling_included": true, "bare_ionisation_energy_eV": 5.41, "bare_electron_affinity_eV": 4.5}, "fit": "1 cell of PdS₂(001) on 2 of Ge(100), with [010] along [001], in 32.0 Å² and 72 atoms; the film is strained by +3.2% and +1.8% in the plane and −5.1% along its normal", "values": {"valence_offset_eV": -0.4, "conduction_offset_eV": -0.16, "work_of_separation_J_per_m2": 0.96, "shortest_distance_across_A": 2.5, "interface_dipole_eV": 0.49, "alignment": "staggered (type II), with the lower conduction edge in PdS₂ and the higher valence edge in Ge"}, "standard_errors": {}, "definitions": {"valence_offset_eV": "The film's valence edge less the substrate's.", "conduction_offset_eV": "The film's conduction edge less the substrate's.", "work_of_separation_J_per_m2": "The energy to part the interface into two relaxed slabs, with the film still strained.", "shortest_distance_across_A": "The shortest distance between an atom of the substrate and one of the film.", "interface_dipole_eV": "How far joining raises the film's levels against the substrate's, from where a common vacuum level puts them."}, "search": ["the learned potential PET-MAD, with D3's dispersion, relaxed 32 placings, and has a work of separation of 0.97 J/m² for this one", "Ge ends, before relaxing and in one cell of its face, in Ge, Ge at 1.4 Å, Ge at 2.8 Å", "PdS₂ ends, before relaxing and in one cell of its face, in S₂, Pd₂ at 0.6 Å, S₂ at 1.2 Å", "the far face of Ge, away from the interface, is capped with hydrogen, which the count of atoms includes"], "other_endings": [], "bonding": "shortest distance across 2.50 Å (Pd–Ge, the film's atom first); contacts within 1.17 times their covalent radii and 0.7 Å of both atoms' shortest: Pd–Ge 6.2 per nm² at 2.50–2.54 Å", "structure": {"cell_A": [[4.001, 4.001, 0.0], [-4.001, 4.001, 0.0], [0.0, 0.0, 56.0]], "symbols": "Ge Ge Ge Ge Ge Ge Ge Ge Ge Ge Ge Ge Ge Ge Ge Ge H H Ge Ge Ge Ge Ge Ge Ge Ge Ge Ge Ge Ge Ge Ge Ge Ge H H S S Pd Pd S S S S Pd Pd S S S S Pd Pd S S S S Pd Pd S S S S Pd Pd S S S S Pd Pd S S", "substrate_atoms": 36, "positions_from_the_learned_potential_A": [[0.01, 2.01, 7.57], [0.0, 0.01, 8.95], [-2.0, 4.01, 10.36], [2.0, 2.0, 11.78], [-0.0, 2.0, 13.2], [-0.0, 4.0, 14.61], [2.0, 4.0, 16.03], [-2.0, 6.0, 17.44], [0.0, 2.0, 18.86], [0.0, 0.0, 20.27], [-2.0, 4.0, 21.68], [-2.0, 6.0, 23.1], [-0.0, 2.0, 24.56], [-0.0, 7.92, 25.95], [-2.0, 3.97, 27.39], [1.3, 1.98, 28.66], [1.19, 2.02, 6.63], [-1.19, 2.01, 6.63], [0.01, 6.01, 7.57], [0.0, 4.01, 8.95], [2.0, 4.01, 10.36], [-2.0, 2.0, 11.78], [-0.0, 6.0, 13.2], [-0.0, 8.0, 14.61], [-2.0, 4.0, 16.03], [-2.0, 2.0, 17.44], [0.0, 6.0, 18.86], [-0.0, 4.0, 20.27], [2.0, 4.0, 21.68], [2.0, 6.0, 23.1], [-0.0, 6.0, 24.47], [-0.01, 4.08, 25.94], [1.98, 3.96, 27.38], [-1.27, 1.95, 28.63], [1.19, 6.02, 6.63], [-1.19, 6.01, 6.63], [1.11, 1.98, 49.37], [1.98, 5.11, 49.37], [0.0, 3.99, 48.77], [3.99, 4.01, 48.76], [-1.12, 6.01, 48.25], [-2.0, 2.88, 48.25], [0.89, 4.02, 45.78], [0.02, 0.89, 45.78], [2.01, 2.01, 45.22], [-1.99, 2.02, 45.22], [-0.86, 4.01, 44.66], [-0.0, 7.14, 44.66], [1.14, 2.01, 42.21], [2.0, 5.14, 42.21], [0.01, 4.02, 41.65], [0.01, 0.02, 41.65], [-1.11, 6.03, 41.09], [-1.98, 2.89, 41.08], [0.89, 4.02, 38.63], [0.02, 0.89, 38.63], [2.01, 2.01, 38.07], [-1.99, 2.02, 38.07], [-0.86, 4.01, 37.51], [-0.0, 7.14, 37.51], [1.14, 2.01, 35.06], [2.0, 5.14, 35.06], [0.01, 4.01, 34.48], [0.01, 0.01, 34.48], [-1.12, 6.03, 33.92], [-1.98, 2.89, 33.92], [1.03, 4.18, 31.67], [0.15, 0.99, 31.68], [2.13, 2.15, 31.04], [-1.84, 2.18, 31.06], [-0.66, 4.19, 30.51], [0.13, 7.31, 30.49]], "relaxed_positions_A": [[0.01, 2.01, 7.57], [0.0, 0.01, 8.95], [-2.0, 4.01, 10.36], [2.0, 2.0, 11.78], [0.0, 2.0, 13.2], [0.0, 4.0, 14.61], [2.0, 4.0, 16.03], [-2.0, 6.0, 17.44], [0.0, 2.0, 18.86], [0.0, 0.0, 20.27], [-2.0, 4.0, 21.68], [-2.0, 6.0, 23.1], [-0.0, 2.0, 24.57], [0.01, 7.93, 25.95], [-1.99, 3.98, 27.39], [1.29, 1.99, 28.65], [1.19, 2.02, 6.63], [-1.19, 2.01, 6.63], [0.01, 6.01, 7.57], [0.0, 4.01, 8.95], [2.0, 4.01, 10.36], [-2.0, 2.0, 11.78], [0.0, 6.0, 13.2], [0.0, 8.0, 14.61], [-2.0, 4.0, 16.03], [-2.0, 2.0, 17.44], [0.0, 6.0, 18.86], [0.0, 4.0, 20.27], [2.0, 4.0, 21.68], [2.0, 6.0, 23.1], [-0.0, 6.01, 24.47], [-0.01, 4.08, 25.94], [1.99, 3.96, 27.36], [-1.27, 1.94, 28.62], [1.19, 6.02, 6.63], [-1.19, 6.01, 6.63], [1.13, 1.99, 49.2], [2.0, 5.12, 49.2], [0.02, 4.0, 48.59], [4.01, 4.02, 48.59], [-1.11, 6.02, 48.08], [-1.98, 2.89, 48.08], [0.91, 4.03, 45.61], [0.04, 0.9, 45.61], [2.03, 2.02, 45.05], [-1.97, 2.03, 45.05], [-0.85, 4.02, 44.49], [0.01, 7.15, 44.49], [1.15, 2.02, 42.04], [2.02, 5.15, 42.04], [0.03, 4.03, 41.47], [0.03, 0.03, 41.47], [-1.09, 6.04, 40.91], [-1.96, 2.9, 40.91], [0.91, 4.03, 38.46], [0.04, 0.9, 38.46], [2.03, 2.02, 37.9], [-1.97, 2.03, 37.9], [-0.85, 4.02, 37.33], [0.01, 7.15, 37.33], [1.15, 2.02, 34.88], [2.02, 5.15, 34.88], [0.02, 4.01, 34.29], [0.01, 0.02, 34.27], [-1.13, 6.04, 33.72], [-1.96, 2.86, 33.73], [1.0, 4.17, 31.65], [0.15, 0.94, 31.63], [2.13, 2.13, 31.05], [-1.83, 2.17, 31.05], [-0.65, 4.18, 30.47], [0.12, 7.3, 30.42]], "largest_force_eV_per_A": 0.053}, "notes_on_the_results": {"warnings": ["Alone, the slab of PdS₂ has states deep in its gap, as a face that isn't fully reconstructed does. Its bare levels, the dipole and the work may therefore be far from a real surface's, and so may the line-up where the crystals hardly bond.", "The joined cell has next to no gap in r²SCAN, so the offsets depend on how the states there are filled."]}, "run_times": ["structure search with the learned potential PET-MAD and D3 (72 atoms): 157 s on 16 vCPUs (AMD EPYC).", "r²SCAN+rVV10 potentials and edges of a bulk crystal in our DFT code, 2 runs (2 to 12 atoms): 3 to 5 s each on 16 vCPUs (AMD EPYC).", "HSE06 band edges of a bulk crystal in our DFT code, 2 runs (2 to 12 atoms): 4 to 8 s each on 16 vCPUs (AMD EPYC).", "r²SCAN+rVV10 relaxation of a slab in our DFT code, 3 runs (36 to 72 atoms): 56 to 302 s each on 16 vCPUs (AMD EPYC, Intel Xeon).", "r²SCAN+rVV10 single point of a slab in our DFT code, 3 runs (36 to 72 atoms): 22 to 82 s each on 16 vCPUs (AMD EPYC, Intel Xeon)."]}